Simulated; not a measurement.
{"property": "nucleation of a metal on a surface: a small cluster, flat against heaped", "metal": "Sb", "atoms": 4, "substrate": "a free monolayer of MoS₂, with one top S in 16 missing", "series": ["Sb clusters on a free monolayer of MoS₂, with one top S in 16 missing, by the number of atoms", "Clusters of 4 atoms on a free monolayer of MoS₂, with one top S in 16 missing, by the metal", "Clusters of 4 Sb atoms, by the substrate"], "slab": "The sheet has the bulk crystal's lattice, and one atom is held so that it can't drift. Its cell has 47 atoms.", "method": "Plane-wave PAW DFT, with a dipole correction, a 2×2 k-mesh and 0.03 eV of Gaussian smearing, from which the energies are extrapolated to none. r²SCAN+rVV10 (cutoff 450 eV) chose the structures. PBEsol (420 eV) and rev-vdW-DF2 (420 eV) relaxed those again wherever they give a value, with no wider search. All are on r²SCAN+rVV10's lattice. HSE06+D3(BJ) (420 eV) gives single points on r²SCAN+rVV10's structures. In the DFT code each final energy had a search for lower electronic states with collinear spins, which doesn't try every magnetic order. There is no spin–orbit, zero-point or thermal term, and no vibrations were calculated. The free atom is in each method's lowest state, which needn't be the real atom's.", "search": "The learned potentials PET-MAD-S v1.6.0 and PET-OMat-S v1.0.0 (with D3) and a third one relaxed 450 random, grown and altered starts, and any that split or came within 4.3 Å of its periodic image was dropped. r²SCAN+rVV10 at 450 eV on a 1×1 k-mesh shifted off Γ began to relax 16 of their low structures, and went on with 8, of which 3 had the full settings. A potential also chose some of the relaxations' steps, but every structure here ends on DFT's own forces (at most 0.06 eV/Å, or 0.08 in the other relaxed methods).", "definitions": "A cluster is heaped if an atom sits on top of others, or stands over 1.2 Å above one and clearly further from the slab, so an upright one counts. Any other is called flat, and can be tilted, puckered or even three-dimensional. Either may be a saddle. One under which a bond of the slab has parted counts apart, as reacted. Reactions, alloying and defects weren't searched for. But for their difference, the energies are of the lower of flat and heaped, and a positive binding is a gain.", "known_errors": "This method missed our own marks against measurements. In r²SCAN+rVV10, dimers' binding on metals had a median error of 47% (0.09 eV; always guessing the measured median gives 34%), too strong in 6 of 14, with the right sign in 10 of 11 changes over 0.1 eV. Lone atoms' binding, nearly all on metals, had a median error of 26% (0.53 eV; always guessing the measured median gives 15%), too strong in 21 of 26, with the right sign in 48 of 62 changes over 0.1 eV. Whether the flat cluster of six is the lower gave the observed wetting in 50 of 59 pairs, and wrongly said 'wets' in 9 and 'does not wet' in 0, while guessing that metals alone are wetted gets 50. No nitride, silica or passivated face was among these. A search of twice the effort from another seed, on 25 random pairs of this sort, ended over 0.1 eV lower for 8 of 129 structures and as much higher for 1 (by at most 1.2 eV, or 11% of that one's binding against free atoms). It found 6 forms that the first hadn't, and missed 3. With a denser mesh (and a metal one layer thicker) or a wider sheet, the binding per atom of 12 clusters of four against free atoms moved by at most 0.09 eV (2%). Heaped less flat moved by at most 0.11 eV (10% of its mean size), but for one case whose new search missed the lowest heap, by 2.0 eV.", "doubts": ["The lone adatom sits in the cell's one vacancy, so a binding against lone adatoms or smaller clusters sets one cluster on one vacancy against parts that each have their own. It's far weaker than the binding of an atom that arrives over the perfect sheet, and a negative value doesn't mean that the atoms repel."], "note": "Its flat form's atoms differ in height by 1.3 Å, so that form isn't a level layer.", "energies_eV": {"heaped less flat, for the whole cluster (positive if flat is lower)": {"r²SCAN+rVV10": -2.25, "HSE06+D3(BJ)": -2.95}, "binding per atom, against lone adatoms": {"r²SCAN+rVV10": -0.63, "PBEsol": -0.74, "rev-vdW-DF2": -0.6, "HSE06+D3(BJ)": -0.97}, "binding of the last atom, against a lone adatom": {"r²SCAN+rVV10": -0.08, "PBEsol": -0.22, "rev-vdW-DF2": -0.04}, "binding per atom, against free atoms": {"r²SCAN+rVV10": 2.6, "PBEsol": 2.93, "rev-vdW-DF2": 2.76, "HSE06+D3(BJ)": 2.97}, "binding against two clusters, of 2 and 2 atoms": {"r²SCAN+rVV10": 0.82, "PBEsol": 0.8, "rev-vdW-DF2": 1.09, "HSE06+D3(BJ)": 0.23}}, "agreement_on_the_sign": {"heaped less flat, for the whole cluster (positive if flat is lower)": "all 2 methods agree", "binding per atom, against lone adatoms": "all 4 methods agree"}, "changes_of_form": ["In PBEsol the flat cluster became heaped.", "In rev-vdW-DF2 the flat cluster became heaped."], "structures_in_r²SCAN+rVV10": {"surface_cell_ang": [[12.69, 0.0], [-6.35, 10.99]], "flat": {"shape": "three-dimensional", "raised_atoms": 0, "distances_between_neighbours_ang": [2.77, 2.77, 2.78, 2.78], "each_atom's_nearest_in_the_slab_ang": ["S 3.29", "S 3.22", "S 3.82", "S 3.83"], "heights_over_the_clean_slab's_highest_atom_but_H_ang": [3.19, 3.05, 2.31, 3.59], "largest_move_of_a_slab_atom_but_H_ang": 0.02, "bader_charge_e": 0.31, "atoms'_Hirshfeld_moments_muB": [-0.5, 0.5, 0.5, -0.5], "moment_of_the_cell_muB": 0.0, "highest_filled_and_lowest_empty_level_on_the_mesh_from_the_vacuum_eV": [-4.95, -4.54], "binding_within_the_cluster_lifted_off_and_frozen_eV": 7.31, "binding_of_that_frozen_cluster_to_the_slab_eV": 0.83, "distance_to_its_periodic_image_ang": 9.1, "atoms_from_its_middle_ang": ["Sb 0.37 1.88 0.15", "Sb -1.91 0.31 0.02", "Sb 1.76 -0.36 -0.73", "Sb -0.21 -1.82 0.56"], "nearest_slab_atoms_ang": ["S -1.33 -0.26 -3.10", "S 0.22 2.42 -3.09"]}, "heaped": {"shape": "three-dimensional", "raised_atoms": 2, "distances_between_neighbours_ang": [2.69, 2.77, 2.81, 2.93], "each_atom's_nearest_in_the_slab_ang": ["S 4.07", "Mo 2.71, Mo 2.71, Mo 2.71", "S 3.52", "S 2.84"], "heights_over_the_clean_slab's_highest_atom_but_H_ang": [3.2, 0.38, 3.36, 2.75], "largest_move_of_a_slab_atom_but_H_ang": 0.17, "bader_charge_e": 0.42, "atoms'_Hirshfeld_moments_muB": [0.0, 0.0, 0.0, 0.0], "moment_of_the_cell_muB": 0.0, "highest_filled_and_lowest_empty_level_on_the_mesh_from_the_vacuum_eV": [-5.13, -3.79], "binding_within_the_cluster_lifted_off_and_frozen_eV": 6.67, "binding_of_that_frozen_cluster_to_the_slab_eV": 3.73, "distance_to_its_periodic_image_ang": 9.4, "atoms_from_its_middle_ang": ["Sb 0.95 -0.47 0.78", "Sb 1.29 -1.18 -2.04", "Sb -1.81 -0.29 0.94", "Sb -0.43 1.94 0.32"], "nearest_slab_atoms_ang": ["Mo 1.26 -3.07 -3.99", "Mo 2.90 -0.22 -3.99", "Mo -0.36 -0.25 -3.98", "S -0.31 1.61 -2.49", "S 4.48 -1.17 -2.45", "S 2.88 -3.96 -2.45", "S 2.88 1.61 -2.45", "S -0.34 -3.96 -2.44", "S -1.95 -1.20 -2.45"]}}, "states_in_HSE06+D3(BJ)": {"flat": {"moment_of_the_cell_muB": 0.0, "highest_filled_and_lowest_empty_level_on_the_mesh_from_the_vacuum_eV": [-5.04, -4.45]}, "heaped": {"moment_of_the_cell_muB": 0.0, "highest_filled_and_lowest_empty_level_on_the_mesh_from_the_vacuum_eV": [-5.28, -3.56]}, "clean slab": {"band_edges_from_the_vacuum_on_a_3x3_mesh_through_Gamma_eV": [-6.25, -4.62]}, "D3's_part_of_heaped_less_flat_which_can_jump_with_coordination_eV": -0.41}, "lone_adatom": {"binding_against_the_free_atom_eV": {"r²SCAN+rVV10": 3.23, "PBEsol": 3.67, "rev-vdW-DF2": 3.36, "HSE06+D3(BJ)": 3.94}, "in_r²SCAN+rVV10": {"each_atom's_nearest_in_the_slab_ang": ["Mo 2.78, Mo 2.78, Mo 2.82, S 3.17, S 3.17"], "heights_over_the_clean_slab's_highest_atom_but_H_ang": [0.51], "largest_move_of_a_slab_atom_but_H_ang": 0.14, "bader_charge_e": 0.19, "atoms'_Hirshfeld_moments_muB": [0.2], "moment_of_the_cell_muB": 1.0, "highest_filled_and_lowest_empty_level_on_the_mesh_from_the_vacuum_eV": [-5.89, -5.67]}}, "free_atom's_unpaired_electrons": {"r²SCAN+rVV10": 3.0, "PBEsol": 3.0, "rev-vdW-DF2": 3.0, "HSE06+D3(BJ)": 3.0}, "clean_slab_in_r²SCAN+rVV10": {"band_edges_from_the_vacuum_on_a_3x3_mesh_through_Gamma_eV": [-6.02, -4.85]}, "other_runs": "Those of the lone adatom, the clean slab and the other references are in this pair's record of two atoms, and each smaller cluster's in its own.", "run_times": ["relaxations with a learned potential, and not DFT, 5 runs (51 atoms): 1 to 18 s each on one shared H100.", "search for a cluster's structures on the learned potential PET-MAD-S v1.6.0 (51 atoms): 200 s on 8 vCPUs (Intel Xeon).", "search for a cluster's structures on the learned potential PET-OMat-S v1.0.0 (51 atoms): 186 s on 8 vCPUs (Intel Xeon).", "r²SCAN+rVV10 points of a first look at a cluster, in the DFT code, 6 runs (51 atoms): 82 to 121 s each on 8 vCPUs (AMD EPYC, AMD EPYC 9755, Intel Xeon).", "r²SCAN+rVV10 points of a first look at a cluster (first steps chosen on PET-OMat-S v1.0.0, corrected to them), in the DFT code, 5 runs (51 atoms): 78 to 124 s each on 8 vCPUs (AMD EPYC 9755).", "r²SCAN+rVV10 points of a first look at a cluster (first steps chosen on PET-MAD-S v1.6.0, corrected to them), in the DFT code, 5 runs (51 atoms): 82 to 186 s each on 8 vCPUs (AMD EPYC, AMD EPYC 9755).", "r²SCAN+rVV10 points that relax a cluster, in the DFT code, 4 runs (51 atoms): 41 to 1,670 s each on 8 vCPUs (Intel Xeon).", "r²SCAN+rVV10 points that relax a cluster (first steps chosen on PET-MAD-S v1.6.0, corrected to them), in the DFT code, 3 runs (51 atoms): 108 to 775 s each on 8 vCPUs (Intel Xeon).", "r²SCAN+rVV10 points that relax a cluster (first steps chosen on PET-OMat-S v1.0.0, corrected to them), in the DFT code (51 atoms): 125 s on 8 vCPUs (Intel Xeon).", "r²SCAN+rVV10 points that relax a cluster, with the search for lower states, in the DFT code, 2 runs (51 atoms): 321 to 695 s each on 16 vCPUs (AMD EPYC, Intel Xeon).", "r²SCAN+rVV10 points that relax a cluster, with the search for lower states (first steps chosen on PET-OMat-S v1.0.0, corrected to them), in the DFT code (51 atoms): 260 s on 16 vCPUs (AMD EPYC).", "PBEsol points that relax a cluster, with the search for lower states, in the DFT code (51 atoms): 218 s on 16 vCPUs (AMD EPYC).", "rev-vdW-DF2 points that relax a cluster, with the search for lower states, in the DFT code (51 atoms): 2,363 s on 16 vCPUs (Intel Xeon).", "HSE06+D3(BJ) single point of a cluster on its slab, with the search for lower states, in the DFT code, 2 runs (51 atoms): 36 to 63 s each on one H100.", "r²SCAN+rVV10 single points of a cluster lifted off its slab, with the search for lower states, in the DFT code, 2 runs (4 atoms): 170 to 205 s each on 8 vCPUs (Intel Xeon).", "PBEsol points that relax a cluster, with the search for lower states (first steps chosen on PET-OMat-S v1.0.0, corrected to them), in the DFT code (51 atoms): 63 s on 16 vCPUs (AMD EPYC).", "rev-vdW-DF2 points that relax a cluster, with the search for lower states (first steps chosen on PET-OMat-S v1.0.0, corrected to them), in the DFT code (51 atoms): 67 s on 16 vCPUs (AMD EPYC)."]}